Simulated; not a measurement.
{"series": "Diffusion of Ti in place of Co, with one Co vacancy, along grain boundaries of CoAl (CsCl type)", "what_changes": "the boundary", "about": "These values are gathered from the members' own records, and the series may have further members that aren't given here. A pair of members is compared in the methods that have both. The methods disagree on it if two put it in opposite orders, each by more than any stated margin, and it's otherwise too close to tell if one is within that margin. Signs are counted likewise. A percentage is null where the mean size is within the margin. Agreement between methods doesn't show that they're right.", "quantities": [{"quantity": "migration barrier in the easiest direction, in eV", "methods_and_checks": ["Each migration barrier counts from the lowest state in its own cell, so a boundary that binds the mover can have a higher one than the crystal and still carry more. A migration barrier leaves out the cost of forming the defect. Antisites weren't sought beside a guest, while one of the host's own defects stands for any small group that was found with that atom less or more. Too few measurements could be compared to pass or fail our migration barriers in conducting compounds. The mean error of r²SCAN was 1.56 eV for 3 loosely measured activation energies of guests in films of TiN (205% of their size, with all of ours too high). Such measurements disagree widely, and a film may have open gaps between its grains."], "members": [{"member": "Σ3 (112)[1-10] symmetric tilt boundary"}, {"member": "Σ5 (310)[001] symmetric tilt boundary"}, {"member": "Σ9 (221)[1-10] symmetric tilt boundary"}]}, {"quantity": "segregation energy of the lowest state, in eV (negative where it's bound)", "methods_and_checks": ["Each migration barrier counts from the lowest state in its own cell, so a boundary that binds the mover can have a higher one than the crystal and still carry more. A migration barrier leaves out the cost of forming the defect. Antisites weren't sought beside a guest, while one of the host's own defects stands for any small group that was found with that atom less or more. Too few measurements could be compared to pass or fail our migration barriers in conducting compounds. The mean error of r²SCAN was 1.56 eV for 3 loosely measured activation energies of guests in films of TiN (205% of their size, with all of ours too high). Such measurements disagree widely, and a film may have open gaps between its grains. "], "members": [{"member": "Σ3 (112)[1-10] symmetric tilt boundary"}, {"member": "Σ5 (310)[001] symmetric tilt boundary"}, {"member": "Σ9 (221)[1-10] symmetric tilt boundary"}]}, {"quantity": "migration barrier in the easiest direction less the perfect crystal's, in eV", "methods_and_checks": ["Each migration barrier counts from the lowest state in its own cell, so a boundary that binds the mover can have a higher one than the crystal and still carry more. A migration barrier leaves out the cost of forming the defect. Antisites weren't sought beside a guest, while one of the host's own defects stands for any small group that was found with that atom less or more. Too few measurements could be compared to pass or fail our migration barriers in conducting compounds. The mean error of r²SCAN was 1.56 eV for 3 loosely measured activation energies of guests in films of TiN (205% of their size, with all of ours too high). Such measurements disagree widely, and a film may have open gaps between its grains."], "members": [{"member": "Σ3 (112)[1-10] symmetric tilt boundary"}, {"member": "Σ5 (310)[001] symmetric tilt boundary"}, {"member": "Σ9 (221)[1-10] symmetric tilt boundary"}]}, {"quantity": "activation energy of that mover's dilute flux in the easiest direction less the perfect crystal's, in eV (with the segregation energy counted)", "methods_and_checks": ["Each migration barrier counts from the lowest state in its own cell, so a boundary that binds the mover can have a higher one than the crystal and still carry more. A migration barrier leaves out the cost of forming the defect. Antisites weren't sought beside a guest, while one of the host's own defects stands for any small group that was found with that atom less or more. Too few measurements could be compared to pass or fail our migration barriers in conducting compounds. The mean error of r²SCAN was 1.56 eV for 3 loosely measured activation energies of guests in films of TiN (205% of their size, with all of ours too high). Such measurements disagree widely, and a film may have open gaps between its grains. "], "members": [{"member": "Σ3 (112)[1-10] symmetric tilt boundary"}, {"member": "Σ5 (310)[001] symmetric tilt boundary"}, {"member": "Σ9 (221)[1-10] symmetric tilt boundary"}]}]}